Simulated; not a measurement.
{"what": "One Ar atom of 15 eV hits a rearranged form of amorphous Al₂O₃ with F, along the normal, as an ion from a plasma would", "aimed_at": "a point 0.1 Å from the highest Al atom", "series": "Other records change one of the energy, the projectile, the angle, the aim and the surface.", "method": "Born–Oppenheimer dynamics on r²SCAN forces from plane-wave PAW DFT in VASP, at a cutoff of 400 eV, with the PAW files Al_GW, O_GW_new, H_GW, F_GW_new and Ar_GW, the Γ point, Gaussian smearing of 0.08 eV and no dipole correction. Our script moved the atoms by velocity Verlet, with a varying time step. The slab was relaxed in r²SCAN, to forces of 0.04 eV/Å, and starts at rest, with no thermal or zero-point motion. The Ar arrives as a neutral atom with 15 eV far from the surface, and stands for an ion that has been neutralised on its way in. The atoms at the slab's back are on weak springs, with friction and a mass of at least 16 daltons, so that they take up the shock as a deep solid would. Atoms over 6.0 Å to the side of the first contact have a weaker friction, which takes up what would have spread sideways, unless the projectile has touched them or they're off their sites. Spin-polarised states are tried as atoms come loose. They're also tried every 70 steps while a bond is broken. If a trial's state is lower, and the atom or group that gains the moment is loose, that gets the difference back as motion, having been pulled back by too high a state. Otherwise the difference is lost. Whatever comes clear of the slab is taken out of the cell, and its energy is corrected for the rest of its way by calculating it and the slab apart. The run ends 60 fs after the last atom had 1 eV or was on its way out, or at a limit of time or steps. It goes on for up to 510 fs after the hardest collision while a halogen, or a projectile heavier than He, is driven in and most of the energy is potential, since it may then rebound. If a bond has changed, an atom other than H is over 2 Å from its place, or the slab has gained or lost an atom, it's then relaxed with its back held, which is a sudden quench.", "surface": "The slab was cut from a glass that the learned potential PET-MAD-S 1.6 quenched from the melt, and that r²SCAN+rVV10 relaxed to zero stress. Its lower part is held, and carries three split water molecules. That potential placed the water, and annealed the slab, and r²SCAN+rVV10 then chose among several forms. The top's F atoms took the places of the hydroxyls from four split water molecules. This is one patch of 1.1 nm² of one glass, whose sites differ from each other and from other patches'. All that, and any count in its name, describes the surface as it was first made. A further search with nothing added, on learned potentials and then in DFT, found a rearranged form, which is the start here. Its energy against the first, in eV a cell, is -1.16 in r²SCAN+rVV10, -1.45 in RPBE and -1.20 in rev-vdW-DF2. Back bonds broken: 5 Al–O and 3 Al–F. New ones: 3 Al–F and 3 Al–O. Some F has gone into the slab, down to 3.6 Å under its top cation. A real surface needn't have this form. For this impact it was repeated sideways, to 2 times the area. The cell is Al₇₂O₁₀₆F₁₆H₁₂, over 222 Å², and 11.4 Å thick. Here only 60 atoms count as its back, and the rest are free.", "known_errors": "This is one trajectory, and no yield or mean. The first collision changes smoothly with the aim and the energy, but what leaves and what damage stays can change wholly with a shift of a few tenths of an Å, as a real surface's vibrations would bring. The surface is undamaged, where one under a plasma is soon disordered. The electrons stay in their ground state, so an ion's neutralisation energy and any heating of the electrons are left out. Along the part of its path that lies no more than 1 Å outside the slab, Lindhard and Scharff's formula puts the projectile's loss to them at 0.4 eV (2% of its energy), which is only a rough guide for so slow an atom, and ignores the slab's gap, which should lessen it. The usual cells' sizes and frictions were tested with the learned potential NEP89 and a ZBL repulsion, on 780 impacts of Ar at 25 to 75 eV on 13 surfaces, against cells of about 800 to 1,500 atoms, which for the amorphous ones were wider but no deeper. The projectile's fate was the same in 97%, and the energy that it kept differed by a mean 0.4% of the impact's. Where either cell lost an atom off its top, both lost as many in about 70%. The counts of broken bonds differed by 28% of their mean. This sort of impact hasn't been checked against measurements.", "depths": "Depths count down from the host's top, which is the highest atom of its own elements in the slab at rest, outside any loose molecule, and are negative above that. Bonds are judged by distance.", "first_atoms_near_the_line_of_flight_in_r²SCAN": [{"atom": "F", "depth_Å": -1.32, "off_the_line_by_Å": 0.84, "bonded_to": "1 Al", "its_shortest_bond_Å": 1.64, "Bader_charge_e": -0.85}, {"atom": "Al", "depth_Å": 0.03, "off_the_line_by_Å": 0.1, "bonded_to": "3 O and 1 F", "its_shortest_bond_Å": 1.64, "Bader_charge_e": 2.48}, {"atom": "O", "depth_Å": 0.0, "off_the_line_by_Å": 1.89, "bonded_to": "3 Al", "its_shortest_bond_Å": 1.79, "Bader_charge_e": -1.66}, {"atom": "O", "depth_Å": 0.72, "off_the_line_by_Å": 1.57, "bonded_to": "3 Al", "its_shortest_bond_Å": 1.74, "Bader_charge_e": -1.63}], "outcome_in_r²SCAN": "The Ar is reflected, and keeps 0.84 eV (5.6% of its energy). Nothing else leaves within 267 fs. Once relaxed, atoms of the slab that have moved by over 1 Å: 1 Al and 1 F (the deepest began level with the host's top). The furthest move is 2.75 Å. Bonds between its remaining atoms that are broken: 2 Al–F. New ones: 2 Al–F (1.71 to 1.80 Å).", "the_trajectory_in_r²SCAN": {"fs": 267, "steps": 108, "the_projectile's_greatest_depth_Å": -1.37, "its_closest_approaches_Å": {"Al": 1.97, "F": 1.78, "O": 2.18}, "what_came_clear": [{"what": "Ar", "through": "the top", "clear_after_fs": 207, "kinetic_energy_far_away_eV": 0.84, "degrees_from_the_normal": 40, "turned_by_degrees": 140, "cost_of_the_rest_of_its_way_when_taken_out_eV": 0.02}], "greatest_kinetic_energy_of_one_of_the_slab's_atoms_eV": {"Al": {"in_the_trajectory": 1.71, "from_a_head-on_collision_of_two_free_atoms": 14.44}, "O": {"in_the_trajectory": 1.05, "from_a_head-on_collision_of_two_free_atoms": 12.25}, "F": {"in_the_trajectory": 7.91, "from_a_head-on_collision_of_two_free_atoms": 13.11}}, "where_the_energy_is_at_the_end_eV": {"the_motion_of_all_that_left": 0.84, "the_motion_of_all_that_stayed": 4.87, "potential_energy": 6.04, "taken_up_by_friction": 3.42, "lost_by_the_total's_error": -0.15}, "some_steps": {"columns": ["fs", "the projectile's depth, Å", "its kinetic energy, eV", "its nearest atom, Å", "the slab's kinetic energy, eV", "the potential energy, eV"], "rows": [[1.3, -4.46, 15.02, "F 3.25", 0.0, -0.02], [8.9, -3.81, 14.88, "F 2.63", 0.0, 0.11], [16.7, -3.16, 13.46, "F 2.06", 0.09, 1.42], [23.5, -2.66, 9.09, "F 1.78", 1.72, 4.2], [25.5, -2.53, 7.78, "F 1.79", 2.97, 4.26], [37.2, -1.96, 4.87, "Al 2.14", 8.15, 1.9], [53.5, -1.47, 1.5, "Al 2.05", 7.15, 6.3], [85.4, -1.45, 0.66, "F 2.66", 6.6, 7.65], [121.3, -1.88, 0.78, "F 2.60", 5.25, 8.72], [151.6, -2.36, 0.89, "F 3.12", 5.55, 7.87], [183.2, -2.87, 0.88, "F 3.66", 5.36, 7.44], [225.2, null, null, null, 5.44, 6.41], [267.2, null, null, null, 4.86, 6.04]]}}, "the_hardest_collision": {"about": "The step with the greatest force on the projectile, before anything had left. Its potential energy counts from the slab at rest and the projectile far away, and is a single point in each method on r²SCAN's structures.", "fs": 23.5, "depth_Å": -2.66, "nearest_atom": "F", "distance_Å": 1.78, "r²SCAN_force_eV_per_Å": 14.4, "the_projectile's_kinetic_energy_eV": 9.09, "potential_energy_eV": {"r²SCAN": 4.2, "r²SCAN+rVV10": 4.11, "PBEsol": 3.94, "RPBE": 4.5}, "the_methods'_spread": "0.56 eV, which is 4% of the impact's energy"}, "afterwards": {"about": "The slab was relaxed in r²SCAN to forces of 0.05 eV/Å, which can leave a few tenths of an eV of strain. The lasting energy is that of this slab, and of each atom or group that was taken out, relaxed and at rest, over the untouched slab's and the free projectile's. The other methods' are single points on r²SCAN's structures.", "lasting_energy_eV (negative is downhill)": {"r²SCAN": 1.37, "r²SCAN+rVV10": 1.34, "PBEsol": 1.29, "RPBE": 1.37}, "methods_on_its_sign": "they agree", "starting_places_with_no_like_atom_within_1_Å": "1 Al and 1 F", "the_furthest_moves_of_over_1_Å": ["F from 0.84 -0.04 1.32 to 2.71 -1.11 -0.38", "Al from -0.09 -0.03 -0.03 to -0.55 -0.04 -1.06"]}, "starting_structure": {"about": "36 atoms at and beneath the first contact, relaxed in r²SCAN. All places are in Cartesian Å, with x and y from the aim, and z from the host's top. The line of flight crosses x = y = 0 at z = -0.03.", "cell": [[10.29, 10.699, 0.0], [-10.437, 10.699, 0.0], [0.0, 0.0, 25.4]], "r²SCAN_gap_on_these_k-points_eV": 4.71, "atoms": ["F 0.84 -0.04 1.32", "F -3.97 0.48 1.28", "F -0.63 -3.35 0.71", "O -1.75 -0.73 0.00", "Al -0.09 -0.03 -0.03", "Al -3.21 0.27 -0.18", "F -0.14 4.09 -0.18", "Al -1.12 -2.36 -0.52", "O -0.24 1.56 -0.72", "O -2.91 1.94 -0.84", "Al -1.38 2.95 -0.97", "O 0.38 -1.46 -1.09", "O -4.14 -0.83 -1.27", "O -2.56 4.35 -1.28", "O -2.47 -3.30 -1.28", "O 4.67 1.48 -1.32", "O 1.94 2.93 -1.50", "Al -4.09 -2.59 -1.58", "Al -3.96 3.23 -1.60", "Al 0.94 4.45 -1.61", "Al 3.66 2.79 -1.72", "F 1.83 0.42 -1.94", "O -0.16 -4.71 -2.01", "Al 4.90 -0.02 -2.14", "Al 1.81 -1.39 -2.23", "Al 0.72 1.77 -2.27", "O 2.26 -3.10 -2.45", "O -0.38 3.31 -2.53", "O 3.66 -1.18 -2.54", "F -0.76 0.61 -2.94", "Al 1.06 -4.13 -3.15", "O -1.79 -2.10 -3.55", "O 0.89 -1.23 -3.78", "Al -0.81 -0.79 -3.98", "O 1.10 2.01 -4.11", "Al -0.14 3.32 -4.34"]}, "run_times": ["r²SCAN relaxation in VASP (206 atoms): 4,001 s on 32 vCPUs (AMD EPYC).", "single points of a free atom or molecule in VASP, in several spin states (r²SCAN) (1 atoms): 32 s on 16 vCPUs (AMD EPYC).", "a leg of a r²SCAN trajectory in VASP, 3 runs (207 atoms): 5,321 to 7,462 s each on 32 vCPUs (AMD EPYC, Intel Xeon).", "r²SCAN relaxation in VASP, after an impact (206 atoms): 4,356 s on 32 vCPUs (Intel Xeon).", "single points in VASP (r²SCAN, r²SCAN+rVV10, PBEsol, RPBE), 3 runs (206 to 207 atoms): 530 to 705 s each on 32 vCPUs (AMD EPYC, Intel Xeon).", "single points of a free atom or molecule in VASP, in several spin states (r²SCAN, r²SCAN+rVV10, PBEsol, RPBE) (1 atoms): 54 s on 16 vCPUs (AMD EPYC).", "r²SCAN single point in VASP, with Bader's charges by critic2 (206 atoms): 301 s on 32 vCPUs (AMD EPYC)."]}